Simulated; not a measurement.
{"material": "Fm-3m CaF₂(111) on I4₁/amd YPO₄(100)", "family": "junctions of semiconductors and insulators", "design": {"substrate": "YPO4", "film": "CaF2", "fit": 1}, "method": "One abrupt interface between two stoichiometric slabs in vacuum, at 0 K, with the film strained to the substrate. Indices are on the axes of each space group's standard setting. Each crystal was relaxed beforehand in r²SCAN+rVV10 in VASP. The learned potential PET-MAD ranked its faces and endings, and with D3 chose the arrangement, and but for magnetic metals and some other magnets set the film's thinning and inner displacements and each slab's far face, which DFT holds as they are. r²SCAN+rVV10 in our DFT code (PAW, 480 eV, dipole correction) relaxed up to 6 Å on each side of the interface, and the same atoms of each slab alone, for up to three pairs of endings. The values are those of the pair with the highest work of separation less the cost of its two cuts, which is the potential's less what the bare slabs gain in DFT. Band edges are those of the unstrained bulk crystals in HSE06, plus any spin–orbit shift from r²SCAN in VASP, lined up by the atoms' potentials in each slab's middle, and followed to the interface along any field there.", "check_against_measurements": {"summary": "The valence offsets were compared with published measurements on 103 pairs, whatever face was measured, and the conduction offsets on 40, many of them derived from measured gaps. They were 0.91 and 0.93 eV off (root mean square). Half of the valence offsets were within 0.38 eV, but 19 missed by over 1 eV, and the worst by 3.9 eV. Sorted afterwards, those with a face that is said to be made neutral by a partly filled plane, or with a warning of a field, did no better than predicting no change, and those with a gap of over 6 eV were about 1.2 eV off. The work and the dipole are unchecked. About a fifth of the library was added after this comparison: most of its magnets, ordered alloys and semimetals, every crystal of over 24 atoms, and those with Pr, Nd or a noble gas.", "properties": {"valence offset": {"bar": "missed, with a mean error in a change of 0.92 eV, against a bar of 0.35 and 1.76 for predicting no change", "least_change_taken_as_resolved": "0.95 eV"}, "conduction offset": {"bar": "missed, with a mean error in a change of 0.70 eV, against a bar of 0.35 and 1.42 for predicting no change", "least_change_taken_as_resolved": "0.95 eV"}}}, "known_limit": "Our DFT code often warns that a k-mesh, which is shifted off Γ, lacks the crystal's symmetry. For 107 bulk crystals with that warning, the HSE06 gaps were within 0.1 eV of VASP's. Its effect on the slabs is untested.", "warnings": ["Nothing tests how far the two crystals would react in time, or whether this interface could be grown. Other faces, endings or oxygen contents can give very different values."], "caution": "Some of these results are doubtful; see the notes after them.", "substrate": {"formula": "YPO4", "space_group": "I4_1/amd", "lattice_lengths_A": [6.861, 6.861, 6.022], "face": "(100)", "cells_in_the_ending": 1, "outer_planes_before_relaxing": "O₂, Y₂P₂O₄ at 1.2 Å, O₂ at 2.4 Å", "on_the_relaxed_bare_face": "each element's outermost atom lies at a depth of 0.0 Å for O, 1.1 Å for P and 1.2 Å for Y", "hse06_gap_eV": 7.87, "r2scan_rvv10_gap_without_spin_orbit_coupling_eV": 6.61, "spin_orbit_coupling_included": true, "bare_ionisation_energy_eV": 8.8, "bare_electron_affinity_eV": 0.93}, "film": {"formula": "CaF2", "space_group": "Fm-3m", "lattice_lengths_A": [5.427, 5.427, 5.427], "face": "(111)", "cells_in_the_ending": 1, "outer_planes_before_relaxing": "F, Ca at 0.8 Å, F at 1.6 Å", "on_the_relaxed_bare_face": "each element's outermost atom lies at a depth of 0.0 Å for F and 0.7 Å for Ca", "note": "The lattice lengths are the unstrained crystal's, and the bare levels the strained film's.", "hse06_gap_eV": 9.49, "r2scan_rvv10_gap_without_spin_orbit_coupling_eV": 7.94, "spin_orbit_coupling_included": false, "bare_ionisation_energy_eV": 9.4, "bare_electron_affinity_eV": -0.1}, "fit": "6 cells of CaF₂(111) on 2 of YPO₄(100), with [1-21] along [010], in 82.6 Å² and 252 atoms; the film is strained by +4.6% and +3.2% in the plane and −3.6% along its normal", "values": {"valence_offset_eV": -1.18, "conduction_offset_eV": 0.44, "work_of_separation_J_per_m2": 1.09, "shortest_distance_across_A": 2.14, "interface_dipole_eV": -0.59, "alignment": "straddling (type I), with the lower conduction edge in YPO₄ and the higher valence edge in YPO₄"}, "standard_errors": {}, "definitions": {"valence_offset_eV": "The film's valence edge less the substrate's.", "conduction_offset_eV": "The film's conduction edge less the substrate's.", "work_of_separation_J_per_m2": "The energy to part the interface into two relaxed slabs, with the film still strained.", "shortest_distance_across_A": "The shortest distance between an atom of the substrate and one of the film.", "interface_dipole_eV": "How far joining raises the film's levels against the substrate's, from where a common vacuum level puts them."}, "search": ["the learned potential PET-MAD, with D3's dispersion, relaxed 32 placings, and has a work of separation of 1.06 J/m² for this one", "YPO₄ ends, before relaxing and in one cell of its face, in O₂, Y₂P₂O₄ at 1.2 Å, O₂ at 2.4 Å", "CaF₂ ends, before relaxing and in one cell of its face, in F, Ca at 0.8 Å, F at 1.6 Å"], "other_endings": [], "bonding": "shortest distance across 2.14 Å (F–Y, the film's atom first); contacts within 1.17 times their covalent radii and 0.7 Å of both atoms' shortest: F–Y 4.8 per nm² at 2.14–2.23 Å, Ca–O 6.1 per nm² at 2.46–2.70 Å", "structure": {"cell_A": [[0.0, 6.861, 0.0], [-12.044, 0.0, 0.0], [0.0, 0.0, 51.2]], "symbols": "O O Y Y P P O O O O O O O O Y Y P P O O O O O O O O Y Y P P O O O O O O O O Y Y P P O O O O O O O O Y Y P P O O O O O O O O Y Y P P O O O O O O O O Y Y P P O O O O O O O O Y Y P P O O O O O O O O Y Y P P O O O O O O O O Y Y P P O O O O O O O O Y Y P P O O O O O O O O Y Y P P O O O O O O F Ca F F Ca F F Ca F F Ca F F Ca F F Ca F F Ca F F Ca F F Ca F F Ca F F Ca F F Ca F F Ca F F Ca F F Ca F F Ca F F Ca F F Ca F F Ca F F Ca F F Ca F F Ca F F Ca F F Ca F F Ca F F Ca F F Ca F F Ca F F Ca F F Ca F F Ca F F Ca F F Ca F F Ca F F Ca F F Ca F", "substrate_atoms": 144, "positions_from_the_learned_potential_A": [[-0.99, 3.43, 6.85], [-0.52, 6.86, 6.85], [-4.61, 6.86, 8.09], [-2.92, 3.43, 8.09], [-6.0, 3.43, 7.97], [-1.52, 6.86, 7.97], [-5.0, 2.24, 7.96], [-2.53, 1.19, 7.96], [-5.0, 4.62, 7.96], [-2.53, 5.67, 7.96], [-0.63, 6.86, 9.26], [-0.87, 3.43, 9.26], [-3.99, 6.86, 10.28], [-3.54, 3.43, 10.28], [-1.49, 3.43, 11.47], [-6.04, 0.0, 11.47], [-3.02, 6.86, 11.48], [-4.51, 3.43, 11.48], [-2.06, 5.66, 11.48], [-5.46, 4.64, 11.48], [-2.07, 1.21, 11.48], [-5.46, 2.23, 11.48], [-3.56, 3.43, 12.69], [-3.97, 0.0, 12.69], [-0.96, 3.43, 13.71], [-0.55, 0.0, 13.71], [-4.52, 6.86, 14.92], [-3.01, 3.43, 14.92], [-6.02, 3.43, 14.92], [-1.51, 0.0, 14.92], [-5.07, 2.23, 14.92], [-2.46, 1.2, 14.92], [-5.07, 4.63, 14.92], [-2.46, 5.66, 14.92], [-0.55, 0.0, 16.12], [-0.96, 3.43, 16.12], [-3.97, 0.0, 17.14], [-3.56, 3.43, 17.14], [-1.51, 3.43, 18.35], [-6.02, 0.0, 18.35], [-3.01, 0.0, 18.35], [-4.52, 3.43, 18.35], [-2.05, 5.66, 18.35], [-5.47, 4.63, 18.35], [-2.05, 1.2, 18.35], [-5.47, 2.23, 18.35], [-3.56, 3.43, 19.55], [-3.97, 0.0, 19.55], [-0.96, 3.43, 20.57], [-0.55, 0.0, 20.57], [-4.52, 0.0, 21.79], [-3.02, 3.43, 21.79], [-6.03, 3.43, 21.78], [-1.5, 0.0, 21.78], [-5.06, 2.23, 21.78], [-2.46, 1.2, 21.78], [-5.07, 4.63, 21.79], [-2.46, 5.66, 21.79], [-0.53, 0.01, 22.97], [-0.97, 3.44, 22.97], [-3.96, 0.02, 24.01], [-3.61, 3.42, 24.03], [-1.55, 3.43, 25.18], [-5.95, 0.0, 25.26], [-2.97, 6.84, 25.21], [-4.55, 3.46, 25.25], [-2.0, 5.65, 25.12], [-5.54, 4.63, 25.19], [-2.04, 1.2, 25.22], [-5.49, 2.23, 25.3], [-3.65, 3.51, 26.48], [-3.85, 6.73, 26.45], [-7.01, 3.43, 6.85], [-6.54, 6.86, 6.85], [-10.63, 6.86, 8.09], [-8.94, 3.43, 8.09], [-12.03, 3.43, 7.97], [-7.55, 6.86, 7.97], [-11.02, 2.24, 7.96], [-8.55, 1.19, 7.96], [-11.02, 4.62, 7.96], [-8.55, 5.67, 7.96], [-6.65, 6.86, 9.26], [-6.9, 3.43, 9.26], [-10.01, 6.86, 10.28], [-9.56, 3.43, 10.28], [-7.51, 3.43, 11.47], [-0.02, 0.0, 11.47], [-9.04, 6.86, 11.48], [-10.53, 3.43, 11.48], [-8.09, 5.66, 11.48], [-11.49, 4.64, 11.48], [-8.09, 1.21, 11.48], [-11.48, 2.23, 11.48], [-9.58, 3.43, 12.69], [-9.99, 0.0, 12.69], [-6.98, 3.43, 13.71], [-6.57, 0.0, 13.71], [-10.54, 6.86, 14.92], [-9.03, 3.43, 14.92], [-12.04, 3.43, 14.92], [-7.53, 0.0, 14.92], [-11.09, 2.23, 14.92], [-8.48, 1.2, 14.92], [-11.09, 4.63, 14.92], [-8.48, 5.66, 14.92], [-6.57, 0.0, 16.12], [-6.98, 3.43, 16.12], [-9.99, 0.0, 17.14], [-9.58, 3.43, 17.14], [-7.53, 3.43, 18.35], [-12.04, 0.0, 18.35], [-9.03, 0.0, 18.35], [-10.54, 3.43, 18.35], [-8.08, 5.66, 18.35], [-11.49, 4.63, 18.35], [-8.08, 1.2, 18.35], [-11.49, 2.23, 18.35], [-9.58, 3.43, 19.55], [-9.99, 0.0, 19.55], [-6.98, 3.43, 20.57], [-6.57, 0.0, 20.57], [-10.53, 6.86, 21.8], [-9.03, 3.43, 21.79], [-0.0, 3.43, 21.78], [-7.52, 6.86, 21.79], [-11.09, 2.23, 21.78], [-8.48, 1.2, 21.78], [-11.08, 4.64, 21.78], [-8.48, 5.65, 21.77], [-6.58, 6.86, 23.0], [-6.98, 3.41, 22.98], [-9.92, 6.81, 24.04], [-9.58, 3.44, 24.02], [-7.59, 3.41, 25.22], [-12.01, 6.86, 25.2], [-9.03, 6.84, 25.31], [-10.57, 3.4, 25.22], [-8.05, 5.65, 25.41], [-11.5, 4.63, 25.22], [-8.06, 1.18, 25.3], [-11.54, 2.21, 25.12], [-9.67, 3.32, 26.45], [-10.02, 0.02, 26.48], [-11.09, 5.58, 44.35], [-1.06, 6.73, 43.61], [-11.09, 1.01, 42.88], [-1.06, 6.75, 41.32], [-11.1, 1.03, 40.6], [-11.1, 5.6, 39.88], [-11.1, 1.04, 38.29], [-11.1, 5.61, 37.57], [-1.06, 6.76, 36.86], [-11.1, 5.61, 35.27], [-1.06, 6.76, 34.55], [-11.1, 1.04, 33.84], [-1.07, 6.74, 32.23], [-11.06, 1.08, 31.56], [-10.96, 5.73, 30.84], [-11.16, 1.28, 29.14], [-10.93, 5.85, 28.58], [-0.64, 6.85, 27.33], [-3.06, 5.58, 44.35], [-5.07, 6.73, 43.61], [-3.06, 1.01, 42.88], [-5.07, 6.75, 41.32], [-3.07, 1.03, 40.6], [-3.07, 5.6, 39.88], [-3.07, 1.04, 38.29], [-3.07, 5.61, 37.57], [-5.08, 6.76, 36.86], [-3.07, 5.61, 35.27], [-5.08, 6.76, 34.55], [-3.07, 1.04, 33.84], [-5.1, 6.76, 32.24], [-3.1, 1.01, 31.54], [-3.13, 5.56, 30.81], [-3.19, 0.66, 29.07], [-3.01, 5.3, 28.44], [-6.27, 0.17, 27.41], [-1.05, 2.15, 44.35], [-3.07, 3.3, 43.61], [-1.05, 4.44, 42.88], [-3.06, 3.32, 41.32], [-1.06, 4.46, 40.6], [-1.06, 2.17, 39.88], [-1.06, 4.47, 38.29], [-1.06, 2.18, 37.57], [-3.07, 3.33, 36.86], [-1.06, 2.18, 35.27], [-3.07, 3.33, 34.55], [-1.06, 4.47, 33.84], [-3.05, 3.32, 32.28], [-1.11, 4.49, 31.52], [-1.07, 2.14, 30.84], [-0.91, 5.08, 29.32], [-1.28, 1.84, 28.65], [-2.98, 3.19, 29.13], [-7.08, 5.58, 44.35], [-9.09, 6.73, 43.61], [-7.08, 1.01, 42.88], [-9.09, 6.75, 41.32], [-7.09, 1.03, 40.6], [-7.08, 5.6, 39.88], [-7.08, 1.04, 38.29], [-7.08, 5.61, 37.57], [-9.09, 6.76, 36.86], [-7.08, 5.61, 35.27], [-9.09, 6.76, 34.55], [-7.08, 1.04, 33.84], [-9.04, 6.78, 32.28], [-7.11, 1.07, 31.53], [-7.08, 5.6, 30.78], [-6.98, 1.76, 29.38], [-7.25, 5.39, 28.59], [-8.9, 6.8, 28.95], [-5.07, 2.15, 44.35], [-7.08, 3.3, 43.61], [-5.07, 4.44, 42.88], [-7.08, 3.32, 41.32], [-5.08, 4.46, 40.6], [-5.07, 2.17, 39.88], [-5.08, 4.47, 38.29], [-5.08, 2.18, 37.57], [-7.08, 3.33, 36.86], [-5.08, 2.18, 35.27], [-7.08, 3.33, 34.55], [-5.08, 4.47, 33.84], [-7.07, 3.34, 32.23], [-5.04, 4.45, 31.53], [-4.96, 2.19, 30.82], [-5.19, 4.57, 29.05], [-4.97, 2.24, 28.51], [-7.1, 3.42, 27.38], [-9.08, 2.15, 44.35], [-11.09, 3.3, 43.61], [-9.08, 4.44, 42.88], [-11.09, 3.32, 41.32], [-9.09, 4.46, 40.6], [-9.09, 2.17, 39.88], [-9.09, 4.47, 38.29], [-9.09, 2.18, 37.57], [-11.1, 3.33, 36.86], [-9.09, 2.18, 35.27], [-11.1, 3.33, 34.55], [-9.09, 4.47, 33.84], [-11.13, 3.38, 32.24], [-9.11, 4.48, 31.55], [-9.15, 2.21, 30.86], [-9.24, 4.27, 29.14], [-9.02, 2.1, 28.51], [-0.93, 3.46, 27.23]], "relaxed_positions_A": [[-0.99, 3.43, 6.85], [-0.52, 6.86, 6.85], [-4.61, 6.86, 8.09], [-2.92, 3.43, 8.09], [-6.0, 3.43, 7.97], [-1.52, 6.86, 7.97], [-5.0, 2.24, 7.96], [-2.53, 1.19, 7.96], [-5.0, 4.62, 7.96], [-2.53, 5.67, 7.96], [-0.63, 6.86, 9.26], [-0.87, 3.43, 9.26], [-3.99, 6.86, 10.28], [-3.54, 3.43, 10.28], [-1.49, 3.43, 11.47], [-6.04, 0.0, 11.47], [-3.02, 6.86, 11.48], [-4.51, 3.43, 11.48], [-2.06, 5.66, 11.48], [-5.46, 4.64, 11.48], [-2.07, 1.21, 11.48], [-5.46, 2.23, 11.48], [-3.56, 3.43, 12.69], [-3.97, 0.0, 12.69], [-0.96, 3.43, 13.71], [-0.55, 0.0, 13.71], [-4.52, 6.86, 14.92], [-3.01, 3.43, 14.92], [-6.02, 3.43, 14.92], [-1.51, 0.0, 14.92], [-5.07, 2.23, 14.92], [-2.46, 1.2, 14.92], [-5.07, 4.63, 14.92], [-2.46, 5.66, 14.92], [-0.55, 0.0, 16.12], [-0.96, 3.43, 16.12], [-3.97, 0.0, 17.14], [-3.56, 3.43, 17.14], [-1.51, 3.43, 18.35], [-6.02, 0.0, 18.35], [-3.01, 0.0, 18.35], [-4.52, 3.43, 18.35], [-2.05, 5.66, 18.35], [-5.47, 4.63, 18.35], [-2.05, 1.2, 18.35], [-5.47, 2.23, 18.35], [-3.56, 3.43, 19.55], [-3.97, 0.0, 19.55], [-0.96, 3.43, 20.57], [-0.55, 0.0, 20.57], [-4.52, 0.0, 21.79], [-3.02, 3.43, 21.78], [-6.03, 3.43, 21.78], [-1.5, 0.01, 21.78], [-5.06, 2.23, 21.78], [-2.46, 1.21, 21.78], [-5.07, 4.63, 21.79], [-2.46, 5.66, 21.79], [-0.53, 0.01, 22.97], [-0.97, 3.44, 22.97], [-3.96, 0.03, 24.02], [-3.61, 3.43, 24.04], [-1.55, 3.44, 25.17], [-5.95, 0.01, 25.26], [-2.97, 6.85, 25.21], [-4.56, 3.46, 25.26], [-2.0, 5.66, 25.13], [-5.55, 4.64, 25.2], [-2.04, 1.21, 25.23], [-5.5, 2.24, 25.31], [-3.66, 3.51, 26.5], [-3.85, 6.75, 26.46], [-7.01, 3.43, 6.85], [-6.54, 6.86, 6.85], [-10.63, 6.86, 8.09], [-8.94, 3.43, 8.09], [-12.03, 3.43, 7.97], [-7.55, 6.86, 7.97], [-11.02, 2.24, 7.96], [-8.55, 1.19, 7.96], [-11.02, 4.62, 7.96], [-8.55, 5.67, 7.96], [-6.65, 6.86, 9.26], [-6.9, 3.43, 9.26], [-10.01, 6.86, 10.28], [-9.56, 3.43, 10.28], [-7.51, 3.43, 11.47], [-0.02, 0.0, 11.47], [-9.04, 6.86, 11.48], [-10.53, 3.43, 11.48], [-8.09, 5.66, 11.48], [-11.49, 4.64, 11.48], [-8.09, 1.21, 11.48], [-11.48, 2.23, 11.48], [-9.58, 3.43, 12.69], [-9.99, 0.0, 12.69], [-6.98, 3.43, 13.71], [-6.57, 0.0, 13.71], [-10.54, 6.86, 14.92], [-9.03, 3.43, 14.92], [-12.04, 3.43, 14.92], [-7.53, 0.0, 14.92], [-11.09, 2.23, 14.92], [-8.48, 1.2, 14.92], [-11.09, 4.63, 14.92], [-8.48, 5.66, 14.92], [-6.57, 0.0, 16.12], [-6.98, 3.43, 16.12], [-9.99, 0.0, 17.14], [-9.58, 3.43, 17.14], [-7.53, 3.43, 18.35], [-12.04, 0.0, 18.35], [-9.03, 0.0, 18.35], [-10.54, 3.43, 18.35], [-8.08, 5.66, 18.35], [-11.49, 4.63, 18.35], [-8.08, 1.2, 18.35], [-11.49, 2.23, 18.35], [-9.58, 3.43, 19.55], [-9.99, 0.0, 19.55], [-6.98, 3.43, 20.57], [-6.57, 0.0, 20.57], [-10.53, 6.86, 21.79], [-9.04, 3.43, 21.78], [-0.0, 3.43, 21.78], [-7.52, 6.86, 21.79], [-11.08, 2.23, 21.79], [-8.49, 1.2, 21.78], [-11.08, 4.64, 21.78], [-8.48, 5.65, 21.78], [-6.58, 6.86, 23.0], [-6.99, 3.42, 22.98], [-9.91, 6.81, 24.05], [-9.59, 3.44, 24.02], [-7.59, 3.42, 25.21], [-12.01, 6.87, 25.19], [-9.03, 6.85, 25.31], [-10.57, 3.41, 25.22], [-8.05, 5.65, 25.43], [-11.5, 4.64, 25.23], [-8.05, 1.19, 25.32], [-11.54, 2.22, 25.13], [-9.67, 3.34, 26.46], [-10.02, 0.03, 26.48], [-11.09, 5.57, 44.31], [-1.06, 6.72, 43.57], [-11.09, 1.0, 42.84], [-1.06, 6.74, 41.28], [-11.1, 1.02, 40.56], [-11.09, 5.59, 39.84], [-11.09, 1.03, 38.25], [-11.1, 5.6, 37.53], [-1.06, 6.75, 36.82], [-11.09, 5.6, 35.23], [-1.06, 6.75, 34.51], [-11.09, 1.03, 33.8], [-1.07, 6.73, 32.2], [-11.06, 1.07, 31.52], [-10.96, 5.72, 30.81], [-11.16, 1.28, 29.12], [-10.92, 5.83, 28.55], [-0.63, 6.85, 27.31], [-3.06, 5.57, 44.31], [-5.07, 6.72, 43.57], [-3.06, 1.0, 42.84], [-5.07, 6.74, 41.28], [-3.07, 1.02, 40.56], [-3.06, 5.59, 39.84], [-3.07, 1.03, 38.25], [-3.07, 5.6, 37.53], [-5.07, 6.75, 36.82], [-3.07, 5.6, 35.23], [-5.07, 6.75, 34.51], [-3.07, 1.03, 33.8], [-5.1, 6.75, 32.21], [-3.1, 1.0, 31.5], [-3.14, 5.55, 30.79], [-3.19, 0.65, 29.06], [-3.01, 5.29, 28.41], [-6.27, 0.17, 27.41], [-1.05, 2.14, 44.31], [-3.06, 3.29, 43.57], [-1.05, 4.43, 42.84], [-3.06, 3.31, 41.28], [-1.06, 4.45, 40.56], [-1.06, 2.16, 39.84], [-1.06, 4.46, 38.25], [-1.06, 2.17, 37.53], [-3.07, 3.32, 36.82], [-1.06, 2.17, 35.23], [-3.07, 3.32, 34.51], [-1.06, 4.46, 33.8], [-3.04, 3.31, 32.25], [-1.11, 4.48, 31.48], [-1.06, 2.12, 30.8], [-0.91, 5.1, 29.3], [-1.28, 1.82, 28.61], [-2.97, 3.18, 29.13], [-7.07, 5.57, 44.31], [-9.08, 6.72, 43.57], [-7.07, 1.0, 42.84], [-9.08, 6.74, 41.28], [-7.08, 1.02, 40.56], [-7.08, 5.59, 39.84], [-7.08, 1.03, 38.25], [-7.08, 5.6, 37.53], [-9.09, 6.75, 36.82], [-7.08, 5.6, 35.23], [-9.09, 6.75, 34.51], [-7.08, 1.03, 33.8], [-9.04, 6.77, 32.25], [-7.11, 1.06, 31.49], [-7.07, 5.59, 30.75], [-6.98, 1.77, 29.35], [-7.25, 5.38, 28.55], [-8.9, 6.79, 28.96], [-5.07, 2.14, 44.31], [-7.08, 3.29, 43.57], [-5.07, 4.43, 42.84], [-7.08, 3.31, 41.28], [-5.08, 4.45, 40.56], [-5.07, 2.16, 39.84], [-5.07, 4.46, 38.25], [-5.07, 2.17, 37.53], [-7.08, 3.32, 36.82], [-5.07, 2.17, 35.23], [-7.08, 3.32, 34.51], [-5.07, 4.46, 33.8], [-7.07, 3.33, 32.2], [-5.04, 4.43, 31.48], [-4.96, 2.17, 30.79], [-5.19, 4.56, 29.03], [-4.96, 2.22, 28.48], [-7.1, 3.42, 27.36], [-9.08, 2.14, 44.31], [-11.09, 3.29, 43.57], [-9.08, 4.43, 42.84], [-11.09, 3.31, 41.28], [-9.09, 4.45, 40.56], [-9.09, 2.16, 39.84], [-9.09, 4.46, 38.25], [-9.09, 2.17, 37.53], [-11.09, 3.32, 36.82], [-9.09, 2.17, 35.23], [-11.1, 3.32, 34.51], [-9.09, 4.46, 33.8], [-11.13, 3.37, 32.21], [-9.1, 4.47, 31.52], [-9.15, 2.19, 30.84], [-9.24, 4.26, 29.13], [-9.02, 2.09, 28.48], [-0.95, 3.48, 27.23]], "largest_force_eV_per_A": 0.026}, "notes_on_the_results": {"warnings": ["The joined cell has rearranged, moving an atom of F in CaF₂ by 2.0 Å, and another search could end elsewhere."]}, "run_times": ["structure search with the learned potential PET-MAD and D3 (252 atoms): 599 s on 16 vCPUs (Intel Xeon).", "r²SCAN+rVV10 potentials and edges of a bulk crystal in our DFT code, 2 runs (3 to 12 atoms): 9 to 15 s each on 16 vCPUs (Intel Xeon).", "HSE06 band edges of a bulk crystal in our DFT code, 2 runs (3 to 12 atoms): 5 to 9 s each on 16 vCPUs (AMD EPYC, Intel Xeon).", "r²SCAN+rVV10 relaxation of a slab in our DFT code, 3 runs (108 to 252 atoms): 77 to 562 s each on 16 vCPUs (AMD EPYC).", "r²SCAN+rVV10 single point of a slab in our DFT code, 3 runs (108 to 252 atoms): 81 to 345 s each on 16 vCPUs (AMD EPYC)."]}